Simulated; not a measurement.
{"material": "I4mm BaSrTi₂O₆(110) [perovskite (100)] on Imma SiB₃(110)", "family": "junctions of semiconductors and insulators", "design": {"substrate": "SiB3", "film": "BaSrTi2O6", "fit": 1}, "method": "One abrupt interface between two stoichiometric slabs in vacuum, at 0 K, with the film strained to the substrate. Indices are on the axes of each space group's standard setting. Each crystal was relaxed beforehand in r²SCAN+rVV10 in VASP. The learned potential PET-MAD ranked its faces and endings, and with D3 chose the arrangement, and but for magnetic metals and some other magnets set the film's thinning and inner displacements and each slab's far face, which DFT holds as they are. r²SCAN+rVV10 in our DFT code (PAW, 480 eV, dipole correction) relaxed up to 6 Å on each side of the interface, and the same atoms of each slab alone, for up to three pairs of endings. The values are those of the pair with the highest work of separation less the cost of its two cuts, which is the potential's less what the bare slabs gain in DFT. Band edges are those of the unstrained bulk crystals in HSE06, plus any spin–orbit shift from r²SCAN in VASP, lined up by the atoms' potentials in each slab's middle, and followed to the interface along any field there.", "check_against_measurements": {"summary": "The valence offsets were compared with published measurements on 103 pairs, whatever face was measured, and the conduction offsets on 40, many of them derived from measured gaps. They were 0.91 and 0.93 eV off (root mean square). Half of the valence offsets were within 0.38 eV, but 19 missed by over 1 eV, and the worst by 3.9 eV. Sorted afterwards, those with a face that is said to be made neutral by a partly filled plane, or with a warning of a field, did no better than predicting no change, and those with a gap of over 6 eV were about 1.2 eV off. The work and the dipole are unchecked. About a fifth of the library was added after this comparison: most of its magnets, ordered alloys and semimetals, every crystal of over 24 atoms, and those with Pr, Nd or a noble gas.", "properties": {"valence offset": {"bar": "missed, with a mean error in a change of 0.92 eV, against a bar of 0.35 and 1.76 for predicting no change", "least_change_taken_as_resolved": "0.95 eV"}, "conduction offset": {"bar": "missed, with a mean error in a change of 0.70 eV, against a bar of 0.35 and 1.42 for predicting no change", "least_change_taken_as_resolved": "0.95 eV"}}}, "known_limit": "Our DFT code often warns that a k-mesh, which is shifted off Γ, lacks the crystal's symmetry. For 107 bulk crystals with that warning, the HSE06 gaps were within 0.1 eV of VASP's. Its effect on the slabs is untested.", "warnings": ["Only those faces of SiB₃ that have small cells were tried, so it may have one of lower energy.", "BaSrTi₂O₆ is a small ordered cell, which stands for a crystal whose mixed atoms are usually disordered. Its gap and band edges may differ from a random one's by a few tenths of an eV.", "Nothing tests how far the two crystals would react in time, or whether this interface could be grown. Other faces, endings or oxygen contents can give very different values."], "caution": "Some of these results are doubtful; see the notes after them.", "substrate": {"formula": "SiB3", "space_group": "Imma", "lattice_lengths_A": [8.352, 12.542, 6.2], "face": "(110)", "cells_in_the_ending": 1, "outer_planes_before_relaxing": "B, SiB₂ at 0.4 Å, B₂ at 1.1 Å, Si₂B₂ at 1.6 Å", "on_the_relaxed_bare_face": "each element's outermost atom lies at a depth of 0.0 Å for B and 0.7 Å for Si", "hse06_gap_eV": 2.19, "r2scan_rvv10_gap_without_spin_orbit_coupling_eV": 1.53, "spin_orbit_coupling_included": false, "bare_ionisation_energy_eV": 5.45, "bare_electron_affinity_eV": 3.26}, "film": {"formula": "BaSrTi2O6", "space_group": "I4mm", "lattice_lengths_A": [5.577, 5.577, 7.928], "face": "(110)", "cells_in_the_ending": 1, "outer_planes_before_relaxing": "Ti₂O₄, BaSrO₂ at 2.0 Å", "on_the_relaxed_bare_face": "each element's outermost atom lies at a depth of 0.0 Å for O, 0.2 Å for Ti, 2.0 Å for Sr and 2.0 Å for Ba", "note": "The lattice lengths are the unstrained crystal's, and the bare levels the strained film's.", "hse06_gap_eV": 3.31, "r2scan_rvv10_gap_without_spin_orbit_coupling_eV": 2.23, "spin_orbit_coupling_included": true, "bare_ionisation_energy_eV": 7.28, "bare_electron_affinity_eV": 3.98}, "fit": "3 cells of BaSrTi₂O₆(110) on 2 of SiB₃(110), with [001] along [1-11], in 93.4 Å² and 374 atoms; the film is strained by +3.9% and −4.1% in the plane and +0.7% along its normal", "values": {"valence_offset_eV": -2.32, "conduction_offset_eV": -1.2, "work_of_separation_J_per_m2": 2.44, "shortest_distance_across_A": 1.44, "interface_dipole_eV": -0.49, "alignment": "staggered (type II), with the lower conduction edge in BaSrTi₂O₆ and the higher valence edge in SiB₃"}, "standard_errors": {"valence_offset_eV": 0.2, "conduction_offset_eV": 0.2, "interface_dipole_eV": 0.2}, "definitions": {"valence_offset_eV": "The film's valence edge less the substrate's.", "conduction_offset_eV": "The film's conduction edge less the substrate's.", "work_of_separation_J_per_m2": "The energy to part the interface into two relaxed slabs, with the film still strained.", "shortest_distance_across_A": "The shortest distance between an atom of the substrate and one of the film.", "interface_dipole_eV": "How far joining raises the film's levels against the substrate's, from where a common vacuum level puts them.", "standard_errors": "Rough allowances for tied endings, a field in a slab, charge in r²SCAN's bands or a semimetal's gap on the k-mesh. They aren't statistical, and leave out the method's own error."}, "search": ["the learned potential PET-MAD, with D3's dispersion, relaxed 32 placings of 2 pairs of endings, and has a work of separation of 2.65 J/m² for this one", "SiB₃ ends, before relaxing and in one cell of its face, in B, SiB₂ at 0.4 Å, B₂ at 1.1 Å, Si₂B₂ at 1.6 Å", "BaSrTi₂O₆ ends, before relaxing and in one cell of its face, in Ti₂O₄, BaSrO₂ at 2.0 Å", "BaSrTi₂O₆'s indices are on its ordered cell's axes, and its (110) is the (100) face of its parent perovskite"], "other_endings": ["in the same DFT with BaSrTi₂O₆ ending in BaSrO₂, Ti₂O₄ at 2.0 Å, which ranks 1.05 J/m² behind: valence offset −2.33 eV, conduction offset −1.22 eV, dipole −3.68 eV and work of separation 1.38 J/m², with a bare ionisation energy of 4.10 eV for BaSrTi₂O₆ and O–B nearest across (its joined cell's furthest atom, of Si, moved 0.93 Å; less sure, for a field in a slab, states deep in a bare slab's gap and the start of a reaction or of mixing)"], "bonding": "shortest distance across 1.44 Å (O–B, the film's atom first); contacts within 1.17 times their covalent radii and 0.7 Å of both atoms' shortest: O–B 5.4 per nm² at 1.44–1.47 Å, O–Si 2.1 per nm² at 1.77–1.78 Å, Ti–B 3.2 per nm² at 2.06–2.67 Å, Ti–Si 2.1 per nm² at 3.00–3.02 Å", "structure": {"cell_A": [[3.1, 7.534, 0.0], [-9.299, 7.534, 0.0], [0.0, 0.0, 56.0]], "symbols": "B B B Si B B Si B B Si B B Si B B B B B B Si B B Si B B Si B B Si B B B B B B Si B B Si B B Si B B Si B B B B B B Si B B Si B B Si B B Si B B B B B B Si B B Si B B Si B B Si B B B B B B Si B B Si B B Si B B Si B B B B B B Si B B Si B B Si B B Si B B B B B B Si B B Si B B Si B B Si B B B B B B Si B B Si B B Si B B Si B B B B B B Si B B Si B B Si B B Si B B B B B B Si B B Si B B Si B B Si B B B B B B Si B B Si B B Si B B Si B B B B B B Si B B Si B B Si B B Si B B B B B B Si B B Si B B Si B B Si B B B Ba Sr O O O Ti Ti O O O Ba Sr O O O Ti Ti O O O Ba Sr O O O Ti Ti O O O Ba Sr O O O Ti Ti O O O Ba Sr O O O Ti Ti O O O Ba Sr O O O Ti Ti O O O Ba Sr O O O Ti Ti O O O Ba Sr O O O Ti Ti O O O Ba Sr O O O Ti Ti O O O Ba Sr O O O Ti Ti O O O Ba Sr O O O Ti Ti O O O Ba Sr O O O Ti Ti O O O Ba Sr O O O Ti Ti O O O Ba Sr O O O Ti Ti O O O Ba Sr O O O Ti Ti O O O", "substrate_atoms": 224, "positions_from_the_learned_potential_A": [[-6.2, 9.46, 6.51], [-5.36, 8.09, 6.74], [-6.98, 8.06, 6.74], [0.01, 3.08, 7.08], [-4.73, 9.58, 7.34], [-7.66, 9.53, 7.37], [-6.58, 12.47, 7.95], [-6.18, 10.51, 7.88], [0.04, 7.03, 7.86], [0.41, 5.08, 8.04], [-4.71, 8.0, 8.32], [-7.59, 7.96, 8.36], [-6.15, 14.57, 8.8], [-5.2, 9.56, 9.08], [-7.15, 9.53, 9.1], [-6.15, 8.05, 9.39], [0.04, 4.18, 9.85], [-0.95, 2.71, 10.16], [0.98, 2.67, 10.19], [-6.19, 12.68, 10.37], [-1.38, 4.28, 10.87], [1.42, 4.22, 10.93], [0.41, 7.19, 11.22], [0.02, 5.19, 11.38], [-0.01, 1.8, 11.4], [2.72, 7.33, 11.5], [-4.52, 10.31, 11.87], [-7.91, 10.25, 11.9], [-6.22, 9.41, 12.46], [-0.96, 4.32, 12.59], [0.96, 4.29, 12.61], [-0.02, 2.83, 12.94], [-6.22, 14.01, 13.31], [-5.24, 12.55, 13.63], [-7.16, 12.52, 13.66], [-0.02, 7.42, 13.79], [-1.71, 6.59, 14.34], [1.68, 6.53, 14.38], [-0.39, 1.96, 14.74], [3.08, 7.5, 14.85], [-6.18, 11.65, 14.87], [-5.81, 9.66, 14.99], [-1.68, 5.09, 15.34], [1.71, 5.03, 15.38], [0.02, 4.2, 15.94], [-2.14, 6.64, 16.07], [2.14, 6.6, 16.09], [-6.18, 12.68, 16.42], [-6.18, 8.79, 16.78], [-0.96, 7.33, 17.11], [0.96, 7.3, 17.13], [0.02, 2.2, 17.26], [-7.59, 8.9, 17.82], [-4.78, 8.85, 17.86], [-5.81, 11.81, 18.21], [-6.18, 9.81, 18.32], [-0.02, 6.43, 18.35], [-0.39, 4.44, 18.46], [-1.42, 7.4, 18.82], [1.39, 7.35, 18.86], [-6.22, 14.04, 19.41], [-7.16, 8.95, 19.54], [-5.24, 8.92, 19.57], [-0.02, 7.46, 19.89], [-0.02, 3.57, 20.26], [-8.34, 9.64, 20.59], [-4.06, 9.61, 20.61], [-6.22, 12.05, 20.74], [1.39, 3.68, 21.3], [-1.42, 3.63, 21.33], [-0.39, 6.59, 21.69], [-0.02, 4.6, 21.8], [0.02, 1.21, 21.83], [-2.71, 6.76, 21.94], [-7.88, 9.72, 22.3], [-4.49, 9.66, 22.33], [-6.18, 8.82, 22.89], [0.96, 3.73, 23.02], [-0.96, 3.7, 23.04], [0.02, 2.24, 23.37], [-6.18, 13.42, 23.74], [-7.16, 11.96, 24.06], [-5.24, 11.93, 24.08], [0.02, 6.83, 24.21], [1.71, 6.0, 24.77], [-1.69, 5.94, 24.81], [0.4, 1.39, 25.17], [-6.19, 14.45, 25.29], [-6.21, 11.06, 25.31], [-6.58, 9.06, 25.47], [1.68, 4.49, 25.74], [-1.72, 4.43, 25.79], [-0.0, 3.57, 26.3], [2.12, 6.03, 26.49], [-2.15, 5.99, 26.52], [-6.24, 12.07, 26.83], [-6.21, 8.21, 27.32], [0.95, 6.71, 27.52], [-0.97, 6.7, 27.53], [-0.02, 1.69, 27.88], [-4.77, 8.22, 28.33], [-7.61, 8.32, 28.41], [-6.57, 11.22, 28.64], [-6.12, 9.25, 28.82], [-0.02, 5.81, 28.77], [0.38, 3.81, 28.7], [1.41, 6.77, 29.22], [-1.45, 6.76, 29.19], [-6.27, 13.29, 29.81], [-5.16, 8.2, 30.05], [-6.95, 8.4, 30.1], [-0.01, 6.82, 30.27], [0.0, 9.46, 6.51], [0.84, 8.09, 6.74], [-0.78, 8.06, 6.74], [-3.09, 10.61, 7.08], [-1.63, 2.04, 7.34], [-1.46, 9.53, 7.37], [-3.48, 4.94, 7.95], [-3.08, 2.97, 7.88], [-6.16, 7.03, 7.86], [-5.79, 5.08, 8.04], [1.49, 8.0, 8.32], [-1.39, 7.96, 8.36], [-3.05, 7.03, 8.8], [-2.1, 2.02, 9.08], [-0.95, 9.53, 9.1], [0.05, 8.05, 9.39], [-3.06, 11.72, 9.85], [-4.05, 10.24, 10.16], [-2.12, 10.2, 10.19], [-3.09, 5.14, 10.37], [-4.48, 11.81, 10.87], [-4.78, 4.22, 10.93], [-5.79, 7.19, 11.22], [-6.18, 5.19, 11.38], [-3.11, 9.33, 11.4], [-3.48, 7.33, 11.5], [-1.42, 2.77, 11.87], [-1.71, 10.25, 11.9], [-0.02, 9.41, 12.46], [-4.06, 11.86, 12.59], [-5.24, 4.29, 12.61], [-3.12, 10.37, 12.94], [-3.12, 6.47, 13.31], [-2.14, 5.02, 13.63], [-4.06, 4.98, 13.66], [-6.22, 7.42, 13.79], [-7.91, 6.59, 14.34], [-4.52, 6.53, 14.38], [-3.49, 9.49, 14.74], [-3.12, 7.5, 14.85], [-3.08, 4.12, 14.87], [0.39, 9.66, 14.99], [-4.78, 12.62, 15.34], [-4.49, 5.03, 15.38], [-3.08, 11.73, 15.94], [-5.24, 14.17, 16.07], [-4.06, 6.6, 16.09], [-3.08, 5.15, 16.42], [0.02, 8.79, 16.78], [-7.16, 7.33, 17.11], [-5.24, 7.3, 17.13], [-3.08, 9.74, 17.26], [-1.39, 8.9, 17.82], [1.42, 8.85, 17.86], [-2.71, 4.27, 18.21], [0.02, 9.81, 18.32], [-6.22, 6.43, 18.35], [-3.49, 11.98, 18.46], [-7.62, 7.4, 18.82], [-4.81, 7.35, 18.86], [-3.12, 6.51, 19.41], [-0.96, 8.95, 19.54], [0.96, 8.92, 19.57], [-6.22, 7.46, 19.89], [-3.12, 11.1, 20.26], [-2.14, 9.64, 20.59], [-0.96, 2.08, 20.61], [-3.12, 4.52, 20.74], [-1.71, 11.22, 21.3], [-4.52, 11.16, 21.33], [-6.59, 6.59, 21.69], [-3.12, 12.13, 21.8], [-3.08, 8.75, 21.83], [-5.81, 14.29, 21.94], [-1.68, 9.72, 22.3], [-1.39, 2.13, 22.33], [0.02, 8.82, 22.89], [-2.14, 11.27, 23.02], [-4.06, 11.23, 23.04], [-3.08, 9.78, 23.37], [-3.08, 5.88, 23.74], [-4.06, 4.43, 24.06], [-2.14, 4.39, 24.08], [-6.18, 6.83, 24.21], [-4.49, 6.0, 24.77], [-4.79, 13.48, 24.83], [-2.72, 8.91, 25.17], [-3.09, 6.91, 25.29], [-3.12, 3.53, 25.28], [-0.4, 9.07, 25.39], [-4.53, 4.49, 25.74], [-4.82, 11.99, 25.81], [-3.11, 11.15, 26.37], [-4.1, 6.02, 26.51], [-5.26, 13.56, 26.55], [-3.15, 4.51, 26.81], [-0.03, 8.19, 27.18], [-5.28, 6.68, 27.61], [-7.23, 6.73, 27.65], [-3.14, 9.15, 27.74], [1.39, 8.27, 28.22], [-1.45, 8.26, 28.23], [-3.48, 3.67, 28.6], [-0.02, 9.23, 28.67], [-6.27, 5.76, 28.84], [-2.74, 11.25, 28.87], [-4.78, 6.65, 29.32], [-7.68, 6.79, 29.37], [-3.0, 5.68, 29.68], [0.85, 8.28, 29.83], [-0.94, 8.31, 29.92], [-6.25, 6.78, 30.33], [0.07, 2.37, 49.49], [1.65, 6.18, 49.21], [-1.11, 4.78, 49.46], [-6.68, 11.08, 49.46], [2.32, 7.89, 47.49], [-8.19, 7.43, 47.55], [0.61, 8.69, 47.56], [-7.53, 9.18, 47.55], [-1.77, 2.88, 47.53], [0.79, 4.19, 47.54], [1.6, 6.12, 45.5], [0.1, 2.41, 45.51], [-6.74, 11.08, 45.52], [-1.03, 4.8, 45.53], [0.76, 4.13, 43.59], [0.61, 8.69, 43.56], [-8.18, 7.43, 43.56], [-1.85, 2.87, 43.54], [-7.53, 9.15, 43.57], [2.31, 7.89, 43.52], [0.05, 2.35, 41.57], [1.63, 6.17, 41.57], [-1.02, 4.81, 41.57], [-6.73, 11.08, 41.57], [2.31, 7.89, 39.62], [-8.18, 7.43, 39.59], [0.61, 8.69, 39.59], [-7.53, 9.15, 39.58], [-1.85, 2.87, 39.6], [0.76, 4.12, 39.55], [1.6, 6.12, 37.6], [0.08, 2.4, 37.6], [-6.7, 11.08, 37.6], [-1.05, 4.8, 37.6], [0.79, 4.18, 35.62], [0.57, 8.64, 35.65], [-8.2, 7.41, 35.69], [-1.79, 2.87, 35.63], [-7.53, 9.16, 35.65], [2.32, 7.86, 35.54], [0.05, 2.35, 33.75], [1.51, 6.16, 33.65], [-0.99, 4.87, 33.62], [-6.72, 11.05, 33.53], [-0.72, 0.61, 31.92], [-8.44, 7.4, 31.8], [0.53, 8.97, 31.76], [-7.36, 9.04, 31.35], [-2.03, 3.12, 31.87], [0.69, 3.96, 31.61], [-4.06, 12.42, 49.49], [-5.58, 8.69, 49.21], [-8.34, 7.29, 49.46], [-4.62, 6.05, 49.46], [-4.92, 10.4, 47.49], [-3.03, 9.94, 47.55], [-6.63, 11.2, 47.56], [-2.37, 11.7, 47.55], [-5.91, 12.92, 47.53], [-6.44, 6.7, 47.54], [-5.64, 8.63, 45.5], [-4.03, 12.46, 45.51], [-4.67, 6.05, 45.52], [-8.26, 7.32, 45.53], [-6.47, 6.64, 43.59], [-6.63, 11.2, 43.56], [-3.01, 9.94, 43.56], [-5.98, 12.92, 43.54], [-2.37, 11.66, 43.57], [-4.92, 10.4, 43.52], [-4.09, 12.4, 41.57], [-5.6, 8.68, 41.57], [-8.25, 7.32, 41.57], [-4.67, 6.06, 41.57], [-4.92, 10.4, 39.62], [-3.01, 9.94, 39.59], [-6.63, 11.2, 39.59], [-2.36, 11.66, 39.58], [-5.98, 12.92, 39.6], [-6.47, 6.63, 39.55], [-5.64, 8.63, 37.6], [-4.05, 12.45, 37.6], [-4.63, 6.06, 37.6], [-8.28, 7.31, 37.6], [-6.43, 6.67, 35.62], [-6.66, 11.17, 35.67], [-3.07, 9.89, 35.71], [-5.93, 12.9, 35.61], [-2.39, 11.65, 35.59], [-4.93, 10.35, 35.52], [-4.16, 12.33, 33.67], [-5.64, 8.58, 33.6], [-8.14, 7.33, 33.63], [-4.53, 6.15, 33.59], [-4.86, 10.83, 31.54], [-3.23, 9.96, 31.54], [-6.72, 11.12, 31.63], [-2.04, 11.6, 31.89], [-6.25, 13.11, 31.58], [-6.45, 6.47, 31.73], [-1.99, 7.4, 49.49], [-3.51, 3.66, 49.21], [-3.18, 9.8, 49.46], [0.55, 8.57, 49.46], [-2.85, 5.38, 47.49], [-0.96, 4.92, 47.55], [-4.56, 6.17, 47.56], [-0.3, 6.67, 47.55], [-3.84, 7.9, 47.53], [-1.28, 9.21, 47.54], [-3.57, 3.61, 45.5], [-1.97, 7.43, 45.51], [0.5, 8.56, 45.52], [-3.1, 9.83, 45.53], [-1.31, 9.15, 43.59], [-4.56, 6.18, 43.56], [-0.94, 4.92, 43.56], [-3.91, 7.89, 43.54], [-0.3, 6.64, 43.57], [-2.86, 5.38, 43.52], [-2.02, 7.37, 41.57], [-3.53, 3.66, 41.57], [-3.08, 9.83, 41.57], [0.5, 8.57, 41.57], [-2.86, 5.38, 39.62], [-0.94, 4.92, 39.59], [-4.56, 6.18, 39.59], [-0.3, 6.64, 39.58], [-3.92, 7.9, 39.6], [-1.31, 9.14, 39.55], [-3.57, 3.61, 37.6], [-1.98, 7.42, 37.6], [0.53, 8.57, 37.6], [-3.12, 9.82, 37.6], [-1.32, 9.2, 35.62], [-4.58, 6.19, 35.69], [-0.98, 4.92, 35.72], [-3.84, 7.9, 35.63], [-0.32, 6.66, 35.65], [-2.86, 5.36, 35.58], [-2.04, 7.37, 33.55], [-3.62, 3.57, 33.91], [-3.14, 9.74, 33.43], [0.41, 8.56, 33.69], [-2.76, 5.63, 31.43], [-0.93, 4.72, 31.8], [-4.67, 5.75, 31.79], [-0.09, 6.51, 31.66], [-4.32, 8.39, 31.22], [-1.42, 8.94, 31.16]], "relaxed_positions_A": [[-6.2, 9.46, 6.51], [-5.36, 8.09, 6.74], [-6.98, 8.06, 6.74], [0.01, 3.08, 7.08], [-4.73, 9.58, 7.34], [-7.66, 9.53, 7.37], [-6.58, 12.47, 7.95], [-6.18, 10.51, 7.88], [0.04, 7.03, 7.86], [0.41, 5.08, 8.04], [-4.71, 8.0, 8.32], [-7.59, 7.96, 8.36], [-6.15, 14.57, 8.8], [-5.2, 9.56, 9.08], [-7.15, 9.53, 9.1], [-6.15, 8.05, 9.39], [0.04, 4.18, 9.85], [-0.95, 2.71, 10.16], [0.98, 2.67, 10.19], [-6.19, 12.68, 10.37], [-1.38, 4.28, 10.87], [1.42, 4.22, 10.93], [0.41, 7.19, 11.22], [0.02, 5.19, 11.38], [-0.01, 1.8, 11.4], [2.72, 7.33, 11.5], [-4.52, 10.31, 11.87], [-7.91, 10.25, 11.9], [-6.22, 9.41, 12.46], [-0.96, 4.32, 12.59], [0.96, 4.29, 12.61], [-0.02, 2.83, 12.94], [-6.22, 14.01, 13.31], [-5.24, 12.55, 13.63], [-7.16, 12.52, 13.66], [-0.02, 7.42, 13.79], [-1.71, 6.59, 14.34], [1.68, 6.53, 14.38], [-0.39, 1.96, 14.74], [3.08, 7.5, 14.85], [-6.18, 11.65, 14.87], [-5.81, 9.66, 14.99], [-1.68, 5.09, 15.34], [1.71, 5.03, 15.38], [0.02, 4.2, 15.94], [-2.14, 6.64, 16.07], [2.14, 6.6, 16.09], [-6.18, 12.68, 16.42], [-6.18, 8.79, 16.78], [-0.96, 7.33, 17.11], [0.96, 7.3, 17.13], [0.02, 2.2, 17.26], [-7.59, 8.9, 17.82], [-4.78, 8.85, 17.86], [-5.81, 11.81, 18.21], [-6.18, 9.81, 18.32], [-0.02, 6.43, 18.35], [-0.39, 4.44, 18.46], [-1.42, 7.4, 18.82], [1.39, 7.35, 18.86], [-6.22, 14.04, 19.41], [-7.16, 8.95, 19.54], [-5.24, 8.92, 19.57], [-0.02, 7.46, 19.89], [-0.02, 3.57, 20.26], [-8.34, 9.64, 20.59], [-4.06, 9.61, 20.61], [-6.22, 12.05, 20.74], [1.39, 3.68, 21.3], [-1.42, 3.63, 21.33], [-0.39, 6.59, 21.69], [-0.02, 4.6, 21.8], [0.02, 1.21, 21.83], [-2.71, 6.76, 21.94], [-7.88, 9.72, 22.3], [-4.49, 9.66, 22.33], [-6.18, 8.82, 22.89], [0.96, 3.73, 23.02], [-0.96, 3.7, 23.04], [0.02, 2.24, 23.37], [-6.18, 13.42, 23.74], [-7.16, 11.96, 24.06], [-5.24, 11.93, 24.08], [0.02, 6.83, 24.21], [1.71, 6.0, 24.77], [-1.69, 5.94, 24.82], [0.37, 1.39, 25.18], [-6.2, 14.46, 25.29], [-6.22, 11.06, 25.31], [-6.6, 9.06, 25.48], [1.67, 4.49, 25.74], [-1.72, 4.43, 25.81], [-0.0, 3.58, 26.34], [2.12, 6.03, 26.49], [-2.16, 6.0, 26.52], [-6.25, 12.07, 26.83], [-6.2, 8.2, 27.33], [0.95, 6.71, 27.53], [-0.98, 6.71, 27.55], [-0.02, 1.71, 27.93], [-4.76, 8.23, 28.36], [-7.61, 8.32, 28.43], [-6.58, 11.23, 28.66], [-6.11, 9.25, 28.85], [-0.03, 5.81, 28.77], [0.33, 3.8, 28.8], [1.4, 6.75, 29.23], [-1.45, 6.78, 29.23], [-6.27, 13.29, 29.82], [-5.16, 8.2, 30.08], [-6.93, 8.42, 30.11], [-0.03, 6.81, 30.28], [0.0, 9.46, 6.51], [0.84, 8.09, 6.74], [-0.78, 8.06, 6.74], [-3.09, 10.61, 7.08], [-1.63, 2.04, 7.34], [-1.46, 9.53, 7.37], [-3.48, 4.94, 7.95], [-3.08, 2.97, 7.88], [-6.16, 7.03, 7.86], [-5.79, 5.08, 8.04], [1.49, 8.0, 8.32], [-1.39, 7.96, 8.36], [-3.05, 7.03, 8.8], [-2.1, 2.02, 9.08], [-0.95, 9.53, 9.1], [0.05, 8.05, 9.39], [-3.06, 11.72, 9.85], [-4.05, 10.24, 10.16], [-2.12, 10.2, 10.19], [-3.09, 5.14, 10.37], [-4.48, 11.81, 10.87], [-4.78, 4.22, 10.93], [-5.79, 7.19, 11.22], [-6.18, 5.19, 11.38], [-3.11, 9.33, 11.4], [-3.48, 7.33, 11.5], [-1.42, 2.77, 11.87], [-1.71, 10.25, 11.9], [-0.02, 9.41, 12.46], [-4.06, 11.86, 12.59], [-5.24, 4.29, 12.61], [-3.12, 10.37, 12.94], [-3.12, 6.47, 13.31], [-2.14, 5.02, 13.63], [-4.06, 4.98, 13.66], [-6.22, 7.42, 13.79], [-7.91, 6.59, 14.34], [-4.52, 6.53, 14.38], [-3.49, 9.49, 14.74], [-3.12, 7.5, 14.85], [-3.08, 4.12, 14.87], [0.39, 9.66, 14.99], [-4.78, 12.62, 15.34], [-4.49, 5.03, 15.38], [-3.08, 11.73, 15.94], [-5.24, 14.17, 16.07], [-4.06, 6.6, 16.09], [-3.08, 5.15, 16.42], [0.02, 8.79, 16.78], [-7.16, 7.33, 17.11], [-5.24, 7.3, 17.13], [-3.08, 9.74, 17.26], [-1.39, 8.9, 17.82], [1.42, 8.85, 17.86], [-2.71, 4.27, 18.21], [0.02, 9.81, 18.32], [-6.22, 6.43, 18.35], [-3.49, 11.98, 18.46], [-7.62, 7.4, 18.82], [-4.81, 7.35, 18.86], [-3.12, 6.51, 19.41], [-0.96, 8.95, 19.54], [0.96, 8.92, 19.57], [-6.22, 7.46, 19.89], [-3.12, 11.1, 20.26], [-2.14, 9.64, 20.59], [-0.96, 2.08, 20.61], [-3.12, 4.52, 20.74], [-1.71, 11.22, 21.3], [-4.52, 11.16, 21.33], [-6.59, 6.59, 21.69], [-3.12, 12.13, 21.8], [-3.08, 8.75, 21.83], [-5.81, 14.29, 21.94], [-1.68, 9.72, 22.3], [-1.39, 2.13, 22.33], [0.02, 8.82, 22.89], [-2.14, 11.27, 23.02], [-4.06, 11.23, 23.04], [-3.08, 9.78, 23.37], [-3.08, 5.88, 23.74], [-4.06, 4.43, 24.06], [-2.14, 4.39, 24.08], [-6.18, 6.83, 24.21], [-4.49, 6.0, 24.77], [-4.79, 13.49, 24.83], [-2.73, 8.9, 25.17], [-3.1, 6.91, 25.3], [-3.12, 3.53, 25.29], [-0.41, 9.07, 25.41], [-4.53, 4.49, 25.74], [-4.82, 11.99, 25.83], [-3.12, 11.13, 26.36], [-4.1, 6.02, 26.51], [-5.27, 13.57, 26.55], [-3.15, 4.51, 26.82], [-0.02, 8.19, 27.19], [-5.27, 6.67, 27.62], [-7.24, 6.74, 27.66], [-3.14, 9.18, 27.79], [1.4, 8.27, 28.24], [-1.44, 8.28, 28.27], [-3.47, 3.68, 28.62], [-0.01, 9.24, 28.71], [-6.28, 5.77, 28.85], [-2.73, 11.27, 28.92], [-4.79, 6.65, 29.33], [-7.68, 6.81, 29.38], [-3.0, 5.69, 29.7], [0.86, 8.26, 29.85], [-0.94, 8.32, 29.95], [-6.25, 6.8, 30.33], [0.08, 2.37, 49.53], [1.66, 6.17, 49.24], [-1.1, 4.77, 49.49], [-6.67, 11.07, 49.5], [2.32, 7.88, 47.53], [-8.18, 7.42, 47.59], [0.62, 8.68, 47.59], [-7.52, 9.18, 47.59], [-1.76, 2.87, 47.56], [0.8, 4.18, 47.58], [1.61, 6.11, 45.54], [0.11, 2.4, 45.55], [-6.73, 11.07, 45.56], [-1.02, 4.8, 45.56], [0.77, 4.12, 43.63], [0.62, 8.68, 43.59], [-8.17, 7.42, 43.6], [-1.84, 2.86, 43.58], [-7.52, 9.14, 43.61], [2.32, 7.88, 43.56], [0.06, 2.34, 41.61], [1.64, 6.16, 41.61], [-1.01, 4.8, 41.61], [-6.73, 11.07, 41.61], [2.32, 7.88, 39.66], [-8.17, 7.42, 39.62], [0.62, 8.68, 39.63], [-7.52, 9.14, 39.61], [-1.84, 2.86, 39.64], [0.77, 4.11, 39.59], [1.61, 6.11, 37.64], [0.09, 2.39, 37.64], [-6.69, 11.08, 37.64], [-1.04, 4.79, 37.64], [0.79, 4.17, 35.64], [0.58, 8.65, 35.68], [-8.2, 7.39, 35.71], [-1.78, 2.85, 35.66], [-7.52, 9.15, 35.68], [2.32, 7.84, 35.57], [0.05, 2.33, 33.77], [1.51, 6.13, 33.68], [-1.02, 4.86, 33.63], [-6.69, 11.01, 33.55], [-0.72, 0.59, 31.95], [-8.44, 7.38, 31.83], [0.54, 8.95, 31.77], [-7.37, 9.03, 31.37], [-2.03, 3.11, 31.92], [0.74, 3.98, 31.72], [-4.05, 12.41, 49.53], [-5.57, 8.68, 49.24], [-8.34, 7.28, 49.49], [-4.61, 6.05, 49.5], [-4.91, 10.39, 47.53], [-3.02, 9.93, 47.59], [-6.62, 11.19, 47.59], [-2.36, 11.69, 47.59], [-5.9, 12.92, 47.56], [-6.43, 6.69, 47.58], [-5.63, 8.62, 45.54], [-4.03, 12.45, 45.55], [-4.66, 6.04, 45.56], [-8.25, 7.31, 45.56], [-6.46, 6.63, 43.63], [-6.62, 11.19, 43.59], [-3.0, 9.94, 43.6], [-5.97, 12.91, 43.58], [-2.36, 11.65, 43.61], [-4.92, 10.39, 43.56], [-4.08, 12.39, 41.61], [-5.59, 8.67, 41.61], [-8.24, 7.31, 41.61], [-4.66, 6.05, 41.61], [-4.91, 10.4, 39.66], [-3.0, 9.94, 39.62], [-6.62, 11.19, 39.63], [-2.35, 11.65, 39.61], [-5.97, 12.91, 39.64], [-6.47, 6.62, 39.59], [-5.63, 8.62, 37.64], [-4.04, 12.44, 37.64], [-4.63, 6.05, 37.64], [-8.28, 7.3, 37.64], [-6.42, 6.65, 35.65], [-6.66, 11.15, 35.7], [-3.06, 9.89, 35.72], [-5.92, 12.89, 35.63], [-2.38, 11.64, 35.62], [-4.92, 10.34, 35.57], [-4.15, 12.31, 33.7], [-5.63, 8.58, 33.68], [-8.13, 7.33, 33.65], [-4.52, 6.13, 33.62], [-4.84, 10.83, 31.56], [-3.22, 9.95, 31.57], [-6.7, 11.1, 31.67], [-2.03, 11.6, 31.92], [-6.24, 13.1, 31.59], [-6.43, 6.47, 31.73], [-1.98, 7.39, 49.53], [-3.5, 3.66, 49.24], [-3.17, 9.8, 49.49], [0.56, 8.56, 49.5], [-2.84, 5.37, 47.53], [-0.95, 4.91, 47.59], [-4.55, 6.17, 47.59], [-0.29, 6.66, 47.59], [-3.83, 7.89, 47.56], [-1.27, 9.2, 47.58], [-3.56, 3.6, 45.54], [-1.96, 7.42, 45.55], [0.51, 8.56, 45.56], [-3.09, 9.82, 45.56], [-1.3, 9.14, 43.63], [-4.55, 6.17, 43.59], [-0.93, 4.91, 43.6], [-3.9, 7.89, 43.58], [-0.29, 6.63, 43.61], [-2.85, 5.37, 43.56], [-2.01, 7.37, 41.61], [-3.52, 3.65, 41.61], [-3.08, 9.82, 41.61], [0.51, 8.56, 41.61], [-2.85, 5.37, 39.66], [-0.93, 4.91, 39.62], [-4.55, 6.17, 39.63], [-0.29, 6.63, 39.61], [-3.91, 7.89, 39.64], [-1.3, 9.14, 39.59], [-3.56, 3.6, 37.64], [-1.97, 7.41, 37.64], [0.54, 8.56, 37.64], [-3.11, 9.82, 37.64], [-1.3, 9.18, 35.65], [-4.56, 6.18, 35.73], [-0.97, 4.92, 35.73], [-3.83, 7.89, 35.66], [-0.32, 6.65, 35.68], [-2.86, 5.34, 35.62], [-2.02, 7.37, 33.58], [-3.59, 3.56, 33.93], [-3.13, 9.73, 33.46], [0.42, 8.55, 33.71], [-2.78, 5.64, 31.45], [-0.92, 4.7, 31.8], [-4.66, 5.75, 31.84], [-0.1, 6.49, 31.68], [-4.31, 8.39, 31.24], [-1.45, 8.93, 31.18]], "largest_force_eV_per_A": 0.044}, "notes_on_the_results": {"warnings": ["Alone, the slab of SiB₃ has states deep in its gap, as a face that isn't fully reconstructed does. Its bare levels, the dipole and the work may therefore be far from a real surface's, and so may the line-up where the crystals hardly bond.", "Alone, the slab of BaSrTi₂O₆ carries a field, by which its bare levels were moved 0.22 eV.", "In the slab of BaSrTi₂O₆, the elements' potentials have shifted from the bulk's by amounts that differ by 0.34 eV, and their mean places its edges.", "In r²SCAN's narrower gaps the two crystals' bands overlap, so charge that passes between them may make the offsets too small."]}, "run_times": ["structure search with the learned potential PET-MAD and D3 (374 atoms): 1,295 s on 16 vCPUs (AMD EPYC).", "r²SCAN+rVV10 potentials and edges of a bulk crystal in our DFT code, 2 runs (10 to 32 atoms): 10 to 14 s each on 16 vCPUs (AMD EPYC).", "HSE06 band edges of a bulk crystal in our DFT code, 2 runs (10 to 32 atoms): 11 to 16 s each on 16 vCPUs (AMD EPYC, Intel Xeon).", "r²SCAN+rVV10 relaxation of a slab in our DFT code, 5 runs (150 to 374 atoms): 180 to 2,015 s each on 16 vCPUs (Intel Xeon).", "r²SCAN+rVV10 single point of a slab in our DFT code, 5 runs (150 to 374 atoms): 101 to 1,073 s each on 16 vCPUs (Intel Xeon)."]}